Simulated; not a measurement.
{"reaction": "Ru(tmm)(CO)2 + SiH2Cl2 → RuH(SiHCl2)(tmm)(CO)2", "what": "Oxidative addition in the gas: the metal inserts into the Si–H bond of SiH2Cl2.", "abbreviations": {"tmm": "trimethylenemethane, C4H6"}, "about": "One reaction of two uncharged molecules in the gas. The first is a precursor for atomic layer or chemical vapour deposition, a fragment of one or the product of its earlier exchanges, and the other a co-reactant, etchant, by-product or radical that it may meet. Such reactions run where doses overlap, and are only analogues of those on a surface. The reaction was listed by rule, so the same pair may react faster in another way, and its molecules may never have been made. Each is taken as a monomer, though some, such as BH3 and many of Al's, dimerise. Formulas show which atoms are joined, and no multiple bonds.", "method": {"program": "PySCF 2.15.1, in Gaussian basis sets with density fitting. Elements beyond Kr have scalar-relativistic core potentials, and lighter ones no relativity.", "search": "The learned potential OrbMol-v2 searched each molecule's shapes, conformers and spins. It sought the path from random guesses with the bonds half made, and by drawing the free molecules together, and followed each saddle down on both sides. Isomers of one complex are taken to interconvert freely.", "structures": "The lowest few forms of each molecule and the lowest path's saddles were relaxed in ωB97X-D3(BJ), in def2-TZVP with def2-SVP on C and H. So were that path's intermediates, and the reactants' complex and the deepest one where the potential binds them by over 34 kJ/mol, in one whole spin. That functional also gave the harmonic vibrations (by finite differences), the dipoles, the Mayer bond orders and the Hirshfeld charges, whose free atoms are spherical, spin-restricted Hartree–Fock ones.", "energies": "Single points on those structures in def2-TZVPD, with no counterpoise correction. ωB97M-V is the main method, and each molecule has the spin that is lowest in it. Open shells are unrestricted, and so is a singlet saddle, pair's complex or molecule with a partly filled d shell, where ωB97X-D3(BJ) finds that lower. Those states were tested for stability only in that functional, from which the others start. The d⁰ molecules of Cr, Ru and Os were tested too, unless a doubt says otherwise, but are taken as open shells only where all four functionals prefer that by 8 kJ/mol or more, since exact exchange favours it. Other singlet molecules are restricted and untested. r²SCAN has no exact exchange, and usually puts barriers too low. Spin–orbit coupling is left out, but for the levels of free O, OH and halogen atoms, which are from separate first-order PBE0 runs in our DFT code.", "thermal_terms": "Ideal gases at 1 bar, of rigid rotors with unscaled harmonic vibrations, each in one conformer. The entropy of modes under about 100 cm⁻¹ is damped by Grimme's formula. All the methods share these terms.", "rates": "Transition-state theory from the free reactants over each saddle, with Eckart's tunnelling. That is in series with their meeting, as hard spheres 5 Å across, and with the products' parting, by detailed balance with such a meeting (or for a single product, with its falling apart at kT/h). They're forward rates, in the limit of high pressure, with any complex in a steady state. An error of 10 kJ/mol changes one eightfold at 300 °C. The shared entropies' error can be tenfold too, and isn't in the spread."}, "known_errors": ["Against measurements on small molecules, ωB97M-V missed three of our five marks. Its reaction enthalpies are off by 7 kJ/mol on average (8%) in 27 cases with no transition metal, which passed, and by 20 (24%) in 14 with one, which missed. Its 16 rates of abstraction are off threefold on average, which passed. Its 12 other rates are off twentyfold, and their changes between like cases by 106%, which missed. The worst are its only two of transition metals: Ti(NMe2)4 with NH3 is ten million times too slow, for no known reason, and Fe(CO)4 with H2, which changes spin, 20,000 times too fast. Its 20 activation energies are off by 7 kJ/mol (42%), which missed. In that order CCSD(T), which lacks that Ti case, is off by 6%, 16%, elevenfold, eightfold and 21%. Four more cases have no calculated rate. Nearly all the rates are of silanes and germanes, and none is of Mo, W, Ru, Rh or Ir, nor of an exchange between centres, a silylation, an addition to an oxo or a transfer of O.", "In 47 random cases with a rate, most of them small, a separate search from other random starts gave one over ten times higher in 1 (2%), by 300,000 times, and over ten times lower in 2.", "DFT refines only the potential's lowest saddle for a stage, unless that fails. "], "molecules": {"Ru(tmm)(CO)2": {"spin": "singlet", "charges_e": ["Ru +0.34"], "dipole_D": 1.52, "symmetry_number": 1}, "SiH2Cl2": {"spin": "singlet", "reacting_bonds": ["Si–H 1.47 Å, order 0.94"], "charges_e": ["Si +0.35"], "dipole_D": 1.23, "symmetry_number": 2}, "RuH(SiHCl2)(tmm)(CO)2": {"spin": "singlet", "reacting_bonds": ["Ru–Si 2.38 Å, order 0.69", "Ru–H 1.65 Å, order 0.50"], "charges_e": ["Ru +0.28"], "dipole_D": 3.88, "symmetry_number": 1}}, "the_parted_bond_in_the_product": "Si–H 1.75 Å, order 0.43", "reaction_enthalpy_at_298_K_kJ_mol": {"ωB97M-V": -131.9, "PW6B95-D3(BJ)": -120.5, "PBE0-D3(BJ)": -134.7, "r²SCAN-D4": -126.8, "range": "14.2 kJ/mol, 11% of their mean size", "signs": "agree"}, "of_which_zero_point_kJ_mol": 6.6, "reaction_entropy_at_298_K_J_mol_K": -179.1, "ωB97M-V_reaction_free_energy_at_1_bar_kJ_mol": {"100 °C": -64.3, "200 °C": -45.4, "300 °C": -26.5, "400 °C": -7.8}, "paths": [{"whole_spin": "singlet", "tries": 80, "path": "The lowest found. A lower one may exist.", "stages": [{"no_barrier": "On the potential the free reactants can fall together into the product with no barrier. ωB97X-D3(BJ) single points at 25 places on that approach, from +3 to -153 kJ/mol over those molecules in their lowest spins, show none over 4 kJ/mol, though one between two of them wouldn't show, and that functional and basis tend to bind more than ωB97M-V does."}], "lowest_complexes_found": [{"what": "the reactants' complex", "enthalpy_over_the_free_reactants_at_298_K_kJ_mol": {"ωB97M-V": -64.7, "PW6B95-D3(BJ)": -59.8, "PBE0-D3(BJ)": -64.1, "r²SCAN-D4": -62.8, "range": "4.9 kJ/mol, 8% of their mean size", "signs": "agree"}, "entropy_at_298_K_J_mol_K": -166.4, "parting": ["Si–H 1.47 Å, order 0.95"], "forming": ["Ru–Si 3.34 Å, order 0.05", "Ru–H 3.40 Å, order 0.00"], "other_bonds_between_the_two": ["Ru–Cl 2.52 Å, order 0.36"], "charge_on_the_first_reactants_atoms_e": -0.1}]}], "rates": {"no_saddle": "The methods enter only by the reaction's free energy, so their agreement says nothing of the rate's error.", "°C": [100, 200, 300, 400], "log10_rate_constant_cm3_per_molecule_and_s": {"hard spheres": [-9.6, -9.5, -9.5, -9.4]}, "ωB97M-V_log10_chance_per_collision": [0.0, 0.0, 0.0, 0.0], "ωB97M-V_limited_at_300_°C_by": "the reactants' meeting, so this is only a ceiling, and the need to line up can make the real rate far lower"}, "doubts": ["A single product has to lose its energy in collisions, so at a reactor's low pressure the rate can be far lower, or the product may fall apart in another way.", "Some of these results are doubtful; see the notes after them."], "notes_on_the_results": {"doubts": ["In ωB97X-D3(BJ) RuH(SiHCl2)(tmm)(CO)2 has a singlet form at least 55 kJ/mol lower, in which a new C–H bond has formed, so it may not last.", "In the product the parted bond is only 0.28 Å longer than it was, so some of it remains, as a bridge or as in a σ complex."]}, "run_times": ["search over shapes, conformers and spins, with the learned potential OrbMol-v2, 3 runs (5 to 20 atoms): 13 to 197 s each on 4 vCPUs (AMD EPYC, Intel Xeon).", "ωB97X-D3(BJ) relaxations and vibrations, and single points in four functionals, in PySCF (15 atoms): 1,134 s on 8 vCPUs (AMD EPYC).", "ωB97X-D3(BJ) relaxations and vibrations, and single points in four functionals, in PySCF (5 atoms): 66 s on 4 vCPUs (AMD EPYC).", "ωB97X-D3(BJ) relaxations and vibrations, and single points in four functionals, in PySCF (20 atoms): 2,647 s on 16 vCPUs (AMD EPYC).", "search for a reaction's path, with the learned potential OrbMol-v2 (20 atoms): 509 s on 16 vCPUs (AMD EPYC).", "ωB97X-D3(BJ) single points along a path, in PySCF (20 atoms): 914 s on 16 vCPUs (AMD EPYC).", "ωB97X-D3(BJ) relaxation of a complex, its vibrations, and single points in four functionals, in PySCF (20 atoms): 2,773 s on 16 vCPUs (AMD EPYC)."]}